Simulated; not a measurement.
{"film": "amorphous In–Zn oxide (In:Zn = 1:3)", "defect": "one added F", "series": "Added F atoms in amorphous In–Zn oxide (In:Zn = 1:3), from site to site", "method": "Plane-wave PAW DFT in our DFT code, at the one k-point (¼, ¼, ¼) and at the film's own fixed lattice. r²SCAN found the structures, with the middle of a smooth cutoff at 330 eV in the searches and then at 540 eV. HSE06, DD-PBE0 and HISS are single points at those structures, at 510 eV. DD-PBE0 has 1/ε∞ = 0.252 of exact exchange, by the film's calculated ε∞, and HISS is a double range-separated hybrid. An even number of electrons was relaxed without spin, and then tested for a lower magnetic state in r²SCAN, but not in the hybrids. \"HSE06, relaxed\" is no single point, but has each structure converged again in HSE06. At each charge DFT relaxed starting structures about the site. Where a first round of those gave a form of the wanted sort, with an even number of electrons, a learned potential proposed more. The lowest form of that sort was taken, which needn't be the lowest in the cell. Where hops were searched, it then settled, step by step, into any lower minimum that it reaches with its charge kept, either over less than 0.2 eV or, if that minimum is no hop away, by a way no higher than its lowest hop. The film wasn't annealed about it. Only the ion F⁻ was searched, between the film's atoms or in the place of an O that it pushes out. The first starts lay within about 3.5 Å of the chosen O, and were followed wherever they relaxed to. A hop moves the defect by over 1.5 Å, or changes which anions are bonded to each other. It keeps its charge all the way, and in r²SCAN has a barrier back of at least 0.15 eV. Ways on which the charge leaves for a band weren't aimed at, and don't count. A move of under 2.5 Å counts only if the ion both loses a metal and gains one. Changing places with an O was hardly searched. A hop may only cross the void that it's in, and leaving that can take several times as much, so the lowest doesn't show how mobile it is. A hop's barrier is r²SCAN's highest saddle over the start, with no zero-point energy or correction for images. Where it has several, those within 0.1 eV of that one were tested too, and some lower ones, as where its prefactor is large. Its rate adds the waiting time over any of them that lengthens the wait by a quarter or more in some method. An untested one may still be the slowest. A rate is along that one way, and counts no time in any minimum but the start. A hop's end may fall further. A single hop may be undone, so these aren't the activation energies of diffusion. Climbing-image nudged elastic bands (NEBs) ran towards the likeliest neighbouring minima. A saddle was sought at each hump, and any that converged was relaxed down both sides, until saddles, or NEBs with no hump, joined the two ends, or a few rounds had run. The lowest hops found are given, with each sort of end in turn. Rates are from harmonic transition-state theory with quantum modes and no thermal expansion, times Skodje and Truhlar's tunnelling factor for a parabolic barrier. A prefactor is one saddle's rate divided by exp(−barrier/kT), so it includes the zero-point energy, which the barrier leaves out. Every method's rate has r²SCAN's prefactor, in which any other mode within 15 cm⁻¹ of zero counts as 15. The modes are the whole cell's, at the lower cutoff. Structures and charges are r²SCAN's. A way that was still unjoined after a few rounds of NEBs was dropped, unless those put it under every joined hop, in which case more were run. In, Ga and Zn count as bonded to O, F or N within 2.65, 2.35 and 2.5 Å, and to Cl within 0.35 more. Two anions are bonded within 2.1 Å, or 2.3 with Cl. A metal's count of O leaves out an added O₂. Its bond to O is broken or made if it passes that length by 0.15 Å on both sides.", "film's_making": "The film is modelled by 7 cubic, periodic and stoichiometric cells of 153 atoms, with no surface and no hydrogen of their own. A learned potential cooled each from a melt, at 30 K/ps from 1,900 to 700 K, at no pressure. Most compositions were cooled more slowly, but those like this one then tend to crystallise. 3 more of this film's cells were dropped for beginning to crystallise. r²SCAN relaxed the cells to zero pressure, though a cube keeps a shear stress of about 1 GPa, and aged them: it put a vacancy (neutral, and +2) or a proton at each O, or a hydride beside each metal atom, relaxed, undid that and relaxed again, and kept any form that was over 0.04 eV lower with no O–O or metal–metal bond. A wider search can still find lower ones. A sputtered or ALD film isn't made so, and its structure may differ.", "known_errors": "At 14 sites of seven such defects in two compositions, r²SCAN's search was repeated with about twice the starts and paths. Two, of F and Cl in an O's place, found lower starts and hadn't ended. Of the others' 14 lowest barriers, eight stayed within 0.05 eV, and six fell, by 3 to 23%, so a lower hop is often missed. Converged again in cells four times as large, in r²SCAN at the lower cutoff, 13 barriers moved by 0.06 eV (root mean square; 4% of their mean), and one of them by about 20%. Another, which moves 26 atoms, didn't converge there. At the same structures, 94 r²SCAN barriers, none of them O₂'s, differed in VASP by 0.05 eV (root mean square; 4% of their mean), and the oxide ion's by 9%. Against the RPA at the same structures, 131 barriers of F, Cl, N₂ and the oxide ion differed by 8% in r²SCAN, 4% in HSE06, 5% in DD-PBE0 and 14% in HISS (root mean squares, over their mean of 1.3 eV). These defects' prefactors weren't tested, and nor was the harmonic approximation.", "lab_check": "We know of no measured barrier or rate that is surely this defect's, so these values are unchecked.", "cell": {"atoms": "In18 Zn54 O81", "side_Å": 12.4, "film's_density_g/cm³": 6.03}, "site": "cell 5, site 72, an O that was chosen at random, apart from its cell's others", "charges": [{"charge": "−1", "start": {"it_is": "a fluoride ion", "its_anions": [{"atom": "F", "its_metals_(and_how_many_O_each_has)": "In at 2.15 Å (4 O), Zn at 2.16 Å (4 O), Zn at 2.24 Å (4 O)", "Bader_charge_e": -0.8}]}, "search": "21 relaxations at neighbouring places, 23 NEBs and 19 saddles, some of which may be the same", "hops": [{"hop": "F moves to another place", "its_move_Å": 2.78, "its_metals": {"kept": "none", "lost": "InZn2", "gained": "InZn"}, "saddles_on_the_way": 1, "film's_change": {"furthest_move": "F by 2.78 Å", "move_over_0.5_Å": "1 F, 1 O and 1 Zn", "bonds_broken": "2 Zn–O"}, "saddle": {"its_unstable_mode_moves_most": "F", "its_anions": [{"atom": "F", "its_metals_(and_how_many_O_each_has)": "Zn at 1.99 Å (3 O), Zn at 2.10 Å (4 O)", "Bader_charge_e": -0.81}], "atoms_within_3.5_Å_of_the_moving_F_xyz": "F 0.00 0.00 0.00; Zn -0.17 1.79 0.85; Zn -1.21 -1.13 1.29; O -1.45 -2.08 -0.56; O 1.73 1.99 0.06; O -1.20 0.73 2.24; O 1.81 -0.72 -2.01; Zn 1.89 1.19 -1.75; In -2.54 -0.50 -1.53; In 2.60 0.70 1.40; O 0.17 -2.05 2.31; O -0.96 2.93 -0.51; O -3.27 0.45 0.17; Zn 0.36 -0.96 -3.20; Zn 0.01 -3.46 -0.50", "imaginary_wavenumber_cm⁻¹": 113}, "end": {"it_is": "a fluoride ion", "its_anions": [{"atom": "F", "its_metals_(and_how_many_O_each_has)": "Zn at 2.02 Å (3 O), In at 2.19 Å (5 O)", "Bader_charge_e": -0.81}]}, "end_over_the_start_eV": {"r²SCAN": 0.0, "HSE06": -0.01, "DD-PBE0": -0.01, "HISS": -0.08, "HSE06, relaxed": -0.01}, "barrier_eV": {"r²SCAN": 0.37, "HSE06": 0.34, "DD-PBE0": 0.34, "HISS": 0.32, "HSE06, relaxed": 0.34}, "barrier's_range_across_methods": {"eV": 0.05, "percent_of_their_mean": 15}, "repeats": [{"method": "Exact exchange with RPA correlation in our DFT code, on r²SCAN's orbitals, with a screening cutoff of 200 eV and at the same k-point and structures. The program warns of so coarse a mesh, but in one InGaZnO₄ cell a 2×2×2 one moved a level and two barriers of vacancies or H by under 0.01 eV (about 1% of a barrier).", "barrier_eV": 0.37}], "zero-point_change_eV": 0.01, "rates": {"100 °C": {"prefactor_THz": 6.3, "log10_of_the_rate_per_second": {"r²SCAN": 7.8, "HSE06": 8.2, "DD-PBE0": 8.2, "HISS": 8.5, "HSE06, relaxed": 8.3}, "range_in_decades": 0.7}, "250 °C": {"prefactor_THz": 6.9, "log10_of_the_rate_per_second": {"r²SCAN": 9.3, "HSE06": 9.6, "DD-PBE0": 9.6, "HISS": 9.8, "HSE06, relaxed": 9.6}, "range_in_decades": 0.5}, "400 °C": {"prefactor_THz": 7.1, "log10_of_the_rate_per_second": {"r²SCAN": 10.1, "HSE06": 10.3, "DD-PBE0": 10.3, "HISS": 10.5, "HSE06, relaxed": 10.3}, "range_in_decades": 0.4}}}, {"hop": "F moves to another place", "its_move_Å": 2.84, "its_metals": {"kept": "Zn", "lost": "InZn", "gained": "InZn2"}, "saddles_on_the_way": 1, "at_the_highest": "a rearrangement on the way", "film's_change": {"furthest_move": "F by 2.84 Å", "move_over_0.5_Å": "1 F, 1 O and 1 Zn", "bonds_broken": "2 Zn–O", "bonds_made": "2 Zn–O"}, "saddle": {"its_unstable_mode_moves_most": "Zn", "its_anions": [{"atom": "F", "its_metals_(and_how_many_O_each_has)": "Zn at 2.02 Å (4 O), Zn at 2.36 Å (4 O), In at 2.36 Å (4 O), Zn at 2.38 Å (4 O)", "Bader_charge_e": -0.82}], "moving_O's_metals": "Zn at 1.97 Å (4 O), Zn at 1.98 Å (4 O), In at 2.01 Å (4 O), Zn at 2.19 Å (5 O)", "atoms_within_3.5_Å_of_the_moving_O_xyz": "O 0.00 0.00 0.00; Zn 0.55 1.53 -1.11; Zn 0.17 1.06 1.67; In 0.22 -1.71 -1.03; Zn -2.12 -0.37 0.38; O -1.75 1.21 1.66; Zn 2.23 -0.89 1.31; F -1.12 -0.41 -2.48; O 0.42 2.66 0.57; O -1.68 -2.39 -0.72; O 2.12 -2.13 -0.18; O 1.68 0.39 2.62; O -0.69 2.02 -2.53; O 0.39 -2.09 2.56; O 2.22 1.28 -2.14", "imaginary_wavenumber_cm⁻¹": 54}, "end": {"it_is": "a fluoride ion", "its_anions": [{"atom": "F", "its_metals_(and_how_many_O_each_has)": "Zn at 2.13 Å (4 O), Zn at 2.30 Å (4 O), In at 2.31 Å (4 O), Zn at 2.36 Å (4 O)", "Bader_charge_e": -0.82}]}, "end_over_the_start_eV": {"r²SCAN": 0.72, "HSE06": 0.68, "DD-PBE0": 0.68, "HISS": 0.64, "HSE06, relaxed": 0.68}, "barrier_eV": {"r²SCAN": 0.92, "HSE06": 0.93, "DD-PBE0": 0.93, "HISS": 0.98, "HSE06, relaxed": 0.93}, "barrier's_range_across_methods": {"eV": 0.06, "percent_of_their_mean": 6}, "zero-point_change_eV": 0.0, "rates": {"100 °C": {"prefactor_THz": 6.1, "log10_of_the_rate_per_second": {"r²SCAN": 0.4, "HSE06": 0.3, "DD-PBE0": 0.3, "HISS": -0.4, "HSE06, relaxed": 0.3}, "range_in_decades": 0.8}, "250 °C": {"prefactor_THz": 6.5, "log10_of_the_rate_per_second": {"r²SCAN": 4.0, "HSE06": 3.9, "DD-PBE0": 3.9, "HISS": 3.4, "HSE06, relaxed": 3.9}, "range_in_decades": 0.5}, "400 °C": {"prefactor_THz": 6.6, "log10_of_the_rate_per_second": {"r²SCAN": 5.9, "HSE06": 5.9, "DD-PBE0": 5.9, "HISS": 5.5, "HSE06, relaxed": 5.9}, "range_in_decades": 0.4}}}], "barriers_of_the_other_hops_that_were_found,_in_r²SCAN_at_the_lower_cutoff_eV": [1.18, 1.48, 2.29]}], "note_on_the_runs": "A run of rough relaxations has up to four, with the time of all and the steps of the longest.", "run_times": ["rough r²SCAN relaxations of a search, in our DFT code, 6 runs (154 atoms): 96 to 705 s each on 4 vCPUs (AMD EPYC, Intel Xeon).", "rough r²SCAN bands, with their saddles and descents, in our DFT code, 23 runs (154 atoms): 236 to 3,867 s each on 4 vCPUs (AMD EPYC, Intel Xeon).", "r²SCAN saddle search and single point, in our DFT code, 2 runs (154 atoms): 314 to 316 s each on 8 vCPUs (Intel Xeon).", "single points in HSE06, DD-PBE0, HISS, with the search for lower states, in our DFT code, 4 runs (154 atoms): 39 to 53 s each on one H100.", "HSE06 saddle search and single point, in our DFT code, 2 runs (154 atoms): 23 to 26 s each on one H100.", "r²SCAN relaxation and single point, in our DFT code, 2 runs (154 atoms): 257 to 266 s each on 8 vCPUs (Intel Xeon).", "HSE06 relaxation and single point, in our DFT code, 2 runs (154 atoms): 21 to 26 s each on one H100.", "the whole cell's rough r²SCAN force constants, by finite differences, in our DFT code, 3 runs (154 atoms): 157 to 164 s each on one H100.", "single point with r²SCAN, then the RPA, in our DFT code, 2 runs (154 atoms): 71 to 73 s each on one H100."]}